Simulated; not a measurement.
{"series": "Ordered monolayers: R–NH₂ → RNH₂*; bare MgO(100); 3.25 molecules per nm²", "what_changes": "the tail", "about": "These values are gathered from the members' own records, and the series may have further members that aren't given here. A pair of members is compared in the methods that have both. The methods disagree on it if two put it in opposite orders, each by more than any stated margin, and it's otherwise too close to tell if one is within that margin. Signs are counted likewise. A percentage is null where the mean size is within the margin. Agreement between methods doesn't show that they're right.", "quantities": [{"quantity": "the energy of the equation, per molecule, in eV", "methods_and_checks": ["Plane-wave PAW DFT in VASP 6.6.1, at 0 K with no vibrations. rev-vdW-DF2 relaxed the structures, and r²SCAN+rVV10, optB88-vdW and BEEF-vdW are single points on those. These calculations missed our marks against measured monolayers, as their changes of work function are off by 69 to 87%, mostly too negative, and their energies are unchecked. A second, harder search of 55 random layers found a packing over 0.1 eV lower for 3 of them, by up to 0.3 eV (16%). It moved their changes of work function, which depend strongly on the packing, by about 0.14 eV (12%) on average, and by up to 1.6 eV."], "members": [{"member": "R = butyl", "rev-vdW-DF2": -0.92, "r²SCAN+rVV10": -1.03, "optB88-vdW": -1.12, "BEEF-vdW": -0.65}, {"member": "R = phenyl", "rev-vdW-DF2": -0.94, "r²SCAN+rVV10": -1.05, "optB88-vdW": -1.15, "BEEF-vdW": -0.73}, {"member": "R = octyl", "rev-vdW-DF2": -1.19, "r²SCAN+rVV10": -1.27, "optB88-vdW": -1.51, "BEEF-vdW": -0.96}, {"member": "R = 1H,1H,2H,2H-perfluorodecyl", "rev-vdW-DF2": -1.29, "r²SCAN+rVV10": -1.51, "optB88-vdW": -1.8, "BEEF-vdW": -1.34}, {"member": "R = dodecyl", "rev-vdW-DF2": -1.53, "r²SCAN+rVV10": -1.63, "optB88-vdW": -2.0, "BEEF-vdW": -1.2}, {"member": "R = octadecyl", "rev-vdW-DF2": -2.08, "r²SCAN+rVV10": -2.18, "optB88-vdW": -2.76, "BEEF-vdW": -1.62}], "agreement": {"margin": 0.1, "all methods": {"on_each_member's_sign": {"agree": 6, "disagree": 0}, "on_each_pair's_order": {"agree": 12, "disagree": 1, "too_close_to_tell": 2}}, "r²SCAN+rVV10 against rev-vdW-DF2": {"on_each_member's_sign": {"agree": 6, "disagree": 0}, "on_each_pair's_order": {"agree": 13, "disagree": 0, "too_close_to_tell": 2}, "mean_difference": -0.12, "mean_absolute_difference_as_percent_of_the_mean_size": 9.1, "mean_absolute_difference_in_changes_between_members_as_percent_of_their_mean_size": 9.6}, "optB88-vdW against rev-vdW-DF2": {"on_each_member's_sign": {"agree": 6, "disagree": 0}, "on_each_pair's_order": {"agree": 13, "disagree": 0, "too_close_to_tell": 2}, "mean_difference": -0.398, "mean_absolute_difference_as_percent_of_the_mean_size": 30.1, "mean_absolute_difference_in_changes_between_members_as_percent_of_their_mean_size": 45.0}, "BEEF-vdW against rev-vdW-DF2": {"on_each_member's_sign": {"agree": 6, "disagree": 0}, "on_each_pair's_order": {"agree": 12, "disagree": 1, "too_close_to_tell": 2}, "mean_difference": 0.242, "mean_absolute_difference_as_percent_of_the_mean_size": 19.5, "mean_absolute_difference_in_changes_between_members_as_percent_of_their_mean_size": 38.5}}}, {"quantity": "the change of work function, in eV", "methods_and_checks": ["Plane-wave PAW DFT in VASP 6.6.1, at 0 K with no vibrations. rev-vdW-DF2 relaxed the structures, and r²SCAN+rVV10, optB88-vdW and BEEF-vdW are single points on those. These calculations missed our marks against measured monolayers, as their changes of work function are off by 69 to 87%, mostly too negative, and their energies are unchecked. A second, harder search of 55 random layers found a packing over 0.1 eV lower for 3 of them, by up to 0.3 eV (16%). It moved their changes of work function, which depend strongly on the packing, by about 0.14 eV (12%) on average, and by up to 1.6 eV."], "members": [{"member": "R = butyl", "rev-vdW-DF2": -1.1, "r²SCAN+rVV10": -1.1, "optB88-vdW": -1.11, "BEEF-vdW": -1.09}, {"member": "R = phenyl", "rev-vdW-DF2": -0.59, "r²SCAN+rVV10": -0.6, "optB88-vdW": -0.61, "BEEF-vdW": -0.59}, {"member": "R = octyl", "rev-vdW-DF2": -1.32, "r²SCAN+rVV10": -1.33, "optB88-vdW": -1.33, "BEEF-vdW": -1.32}, {"member": "R = 1H,1H,2H,2H-perfluorodecyl", "rev-vdW-DF2": -0.8, "r²SCAN+rVV10": -0.8, "optB88-vdW": -0.82, "BEEF-vdW": -0.78}, {"member": "R = dodecyl", "rev-vdW-DF2": -1.38, "r²SCAN+rVV10": -1.39, "optB88-vdW": -1.39, "BEEF-vdW": -1.38}, {"member": "R = octadecyl", "rev-vdW-DF2": -1.26, "r²SCAN+rVV10": -1.27, "optB88-vdW": -1.28, "BEEF-vdW": -1.26}], "agreement": {"margin": 0.3, "all methods": {"on_each_member's_sign": {"agree": 6, "disagree": 0}, "on_each_pair's_order": {"agree": 7, "disagree": 0, "too_close_to_tell": 8}}, "r²SCAN+rVV10 against rev-vdW-DF2": {"on_each_member's_sign": {"agree": 6, "disagree": 0}, "on_each_pair's_order": {"agree": 7, "disagree": 0, "too_close_to_tell": 8}, "mean_difference": -0.00667, "mean_absolute_difference_as_percent_of_the_mean_size": 0.6, "mean_absolute_difference_in_changes_between_members_as_percent_of_their_mean_size": 1.4}, "optB88-vdW against rev-vdW-DF2": {"on_each_member's_sign": {"agree": 6, "disagree": 0}, "on_each_pair's_order": {"agree": 7, "disagree": 0, "too_close_to_tell": 8}, "mean_difference": -0.015, "mean_absolute_difference_as_percent_of_the_mean_size": 1.4, "mean_absolute_difference_in_changes_between_members_as_percent_of_their_mean_size": 1.6}, "BEEF-vdW against rev-vdW-DF2": {"on_each_member's_sign": {"agree": 6, "disagree": 0}, "on_each_pair's_order": {"agree": 7, "disagree": 0, "too_close_to_tell": 8}, "mean_difference": 0.005, "mean_absolute_difference_as_percent_of_the_mean_size": 0.5, "mean_absolute_difference_in_changes_between_members_as_percent_of_their_mean_size": 2.3}}}]}